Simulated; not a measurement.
{"property": "how strain changes a point defect's energies", "host": "orthorhombic Si2N2O", "formula": "Si2N2O", "defect": "a vacancy of O", "symbol": "v_O", "method": "Plane-wave PAW DFT, in a supercell of 160 sites with one k-point away from Γ, Gaussian smearing of 0.01 eV and no symmetry, at 0 K and without vibrations, dispersion or spin–orbit coupling. Each charge starts from its own lowest site, structure and spin, which a search of many sites, rebonded shapes and random moves had found in r²SCAN and HSE06, without strain and with an older build. HSE06 relaxed the atoms to 0.005 eV/Å without strain, and to 0.01 at each strain of the series. DD-r²SCAN and r²SCAN each moved the atoms again, without strain. Each method has its own lattice and elastic constants, and its cutoff's middle is 510 eV in HSE06, 570 eV in DD-r²SCAN and 570 eV in r²SCAN. DD-r²SCAN is a dielectric-dependent global hybrid on r²SCAN, whose 31.1% of exact exchange is the inverse of r²SCAN's optical permittivity. Each relaxed cell was searched for lower electronic states, with an open shell's net spin held. A strained one starts from the unstrained structure and magnetic order, so another form may come lower under strain. Dipoles come from the stress less the perfect supercell's, averaged over the defect's own symmetry. Charged formation energies have Kumagai and Oba's correction, with r²SCAN's static permittivity and its slope in the strain. Their dipoles take the band edge's own slope, in place of the program's estimated offset.", "known_error": "Against measurements, and as a share of their mean size, HSE06 missed the volumes of 12 dopants in Si, Ge, GaAs and diamond by 20% on average, the pressure shifts of 16 levels in Si, Ge, GaAs and InP by 19%, and the traceless dipoles of 6 defects in Si and diamond by 26%, with every clear sign right. Most of those levels' shifts are largely the band's own. No other host was checked, and so no oxide or nitride.", "definitions": "Strain and stress are positive in tension. The conventional cell's a lies along x and its b in the plane of x and y, and tensors are listed as xx, yy, zz, yz, xz and xy. The elastic dipole is minus the formation energy's slope in the strain, with the atoms' chemical potentials fixed. The relaxation volume is that energy's slope in the pressure, where 1 Å³ is 6.24 meV/GPa. It's the crystal's change of volume at a fixed number of sites. An atom's listed neighbours are only its nearest, and may leave out bonds that are over about a tenth longer. So these volumes and the series leave out the new site that a vacancy's atom may take elsewhere, which its formation volume and enthalpy would include. A charged defect's values depend on where its electrons go, and have the Fermi level tied to the valence band's top unless they name the conduction band. Where a strain splits either edge, dipoles and slopes take its mean, while the series takes the highest valence state and the lowest conduction one. Under biaxial strain the crystal is a film on the named plane with a free face, and under uniaxial stress a bar along the named direction with free sides, both by linear elasticity. The values hold only for the printed form and its copies under the host's symmetry. Any form on an unlike site or along an unlike bond wasn't strained, though it can lie close in energy and have slopes of the other sign.", "notes": ["By the search it can also take the charge -2, at which it wasn't strained.", "All the methods share a supercell and k-point that needn't have the host's symmetry. Where an unpaired electron has nearly equal orbitals to choose from, that can pick one or turn the dipole.", "At a biaxial strain of +2% in HSE06, the charge -1 may have changed its form, as an atom moved 0.34 Å."], "host_crystal": {"space_group": "Cmc2_1", "a_b_c_Å": {"HSE06": [8.887, 5.506, 4.857], "DD-r²SCAN": [8.832, 5.474, 4.829], "r²SCAN": [8.885, 5.501, 4.856]}, "volume_per_atom_Å3": {"HSE06": 11.88, "DD-r²SCAN": 11.67, "r²SCAN": 11.87}, "bulk_modulus_GPa": {"HSE06": 143, "DD-r²SCAN": 147, "r²SCAN": 134}, "elastic_constants_in_HSE06_GPa": {"C11": 337, "C12": 91, "C13": 59, "C22": 260, "C23": 39, "C33": 337, "C44": 143, "C55": 64, "C66": 80}, "band_gap_eV": {"HSE06": 6.59, "DD-r²SCAN": 8.2, "r²SCAN": 5.63}, "gap_under_pressure_meV_per_GPa": {"HSE06": 57.8, "DD-r²SCAN": 63.2, "r²SCAN": 66.4}, "dipole_to_add_per_unit_charge_for_the_conduction_band_in_HSE06_eV": [11.1, 5.8, 9.1, 0.0, 0.0, 0.0]}, "states": [{"charge": 2, "net_spin_μB": 0, "structure_in_HSE06": {"point_group_within_0.1_Å": "m", "in_words": "A site of O, which in the perfect crystal has 2 neighbours at a mean 1.62 Å, is empty, with 2 Si at 2.21 Å from its middle. The host's other largest moves are Si by 0.59 Å and Si by 0.59 Å.", "nearest_atoms_Å": ["Si -2.15 0.43 0.29", "Si 2.16 0.43 0.29"]}, "elastic_dipole_eV": {"HSE06": [-3.0, 7.6, 2.5, 0.2, 0.0, 0.0], "DD-r²SCAN": [-4.4, 7.5, 2.5, 0.1, 0.0, 0.0], "r²SCAN": [-4.4, 6.3, 2.0, 0.1, 0.0, 0.0]}, "relaxation_volume_Å3": {"HSE06": 3.6, "DD-r²SCAN": 3.1, "r²SCAN": 2.6}, "relaxation_volume_with_the_Fermi_level_at_the_conduction_band_Å3": {"HSE06": 22.1, "DD-r²SCAN": 23.3, "r²SCAN": 23.9}, "slopes_of_the_formation_energy": {"meV_per_%_of_biaxial_strain": {"(0 0 1)": {"HSE06": -39, "DD-r²SCAN": -24, "r²SCAN": -14}}, "meV_per_%_of_strain_under_uniaxial_stress": {"[1 0 0]": {"HSE06": 58, "DD-r²SCAN": 71, "r²SCAN": 66}}}}, {"charge": 0, "net_spin_μB": 0, "structure_in_HSE06": {"point_group_within_0.1_Å": "m", "in_words": "A site of O, which in the perfect crystal has 2 neighbours at a mean 1.62 Å, is empty, with 2 Si at 1.38 Å from its middle.", "nearest_atoms_Å": ["Si 1.31 -0.34 0.26", "Si -1.31 -0.34 0.26"]}, "elastic_dipole_eV": {"HSE06": [-18.4, -5.4, -3.9, 1.0, 0.0, 0.0], "DD-r²SCAN": [-19.1, -5.5, -3.9, 1.0, 0.0, 0.0], "r²SCAN": [-17.6, -4.7, -3.3, 0.9, 0.0, 0.0]}, "relaxation_volume_Å3": {"HSE06": -9.2, "DD-r²SCAN": -9.2, "r²SCAN": -9.2}, "slopes_of_the_formation_energy": {"meV_per_%_of_biaxial_strain": {"(0 0 1)": {"HSE06": 227, "DD-r²SCAN": 235, "r²SCAN": 215}}, "meV_per_%_of_strain_under_uniaxial_stress": {"[1 0 0]": {"HSE06": 160, "DD-r²SCAN": 168, "r²SCAN": 158}}}}, {"charge": -1, "net_spin_μB": 1, "structure_in_HSE06": {"point_group_within_0.04_Å": "1", "in_words": "A site of O, which in the perfect crystal has 2 neighbours at a mean 1.62 Å, is empty, with 2 Si at 1.24 to 1.27 Å from its middle. The host's other largest moves are Si by 0.40 Å and Si by 0.36 Å. The largest moments, in μB, are 0.27 on Si and 0.23 on Si.", "nearest_atoms_Å": ["Si 1.18 0.34 0.16", "Si -1.21 0.33 0.24"]}, "elastic_dipole_eV": {"HSE06": [-14.5, -3.0, -0.5, 0.7, -1.2, 0.1], "DD-r²SCAN": [-14.4, -2.6, -0.3, 0.6, -1.1, 0.2], "r²SCAN": [-12.5, -1.3, 0.7, 0.9, -1.6, 0.3]}, "relaxation_volume_Å3": {"HSE06": -5.7, "DD-r²SCAN": -5.3, "r²SCAN": -4.3}, "relaxation_volume_with_the_Fermi_level_at_the_conduction_band_Å3": {"HSE06": -15.0, "DD-r²SCAN": -15.4, "r²SCAN": -14.9}, "slopes_of_the_formation_energy": {"meV_per_%_of_biaxial_strain": {"(0 0 1)": {"HSE06": 174, "DD-r²SCAN": 169, "r²SCAN": 140}}, "meV_per_%_of_strain_under_uniaxial_stress": {"[1 0 0]": {"HSE06": 134, "DD-r²SCAN": 135, "r²SCAN": 122}}}}], "levels": [{"transition": "(+2/0)", "above_the_valence_band_eV": {"HSE06": 1.34, "DD-r²SCAN": 2.17, "r²SCAN": 0.67}, "growth_of_its_distance_from_the_valence_band_meV_per_GPa": {"HSE06": -40, "DD-r²SCAN": -38, "r²SCAN": -37}, "growth_of_its_distance_from_the_conduction_band_meV_per_GPa": {"HSE06": 98, "DD-r²SCAN": 102, "r²SCAN": 103}}, {"transition": "(0/-1)", "above_the_valence_band_eV": {"HSE06": 5.72, "DD-r²SCAN": 6.74, "r²SCAN": 5.02}, "growth_of_its_distance_from_the_valence_band_meV_per_GPa": {"HSE06": 22, "DD-r²SCAN": 24, "r²SCAN": 30}, "growth_of_its_distance_from_the_conduction_band_meV_per_GPa": {"HSE06": 36, "DD-r²SCAN": 39, "r²SCAN": 36}}], "agreement_of_the_methods": "Each of the defect's volumes and slopes has 3 methods. Of the 15 that aren't close to zero, they agree on every sign, and their range is a median 9% of the largest size. They agree on the order of the charges' volumes.", "series_in_HSE06": {"hydrostatic_pressure": {"volume_change_%": [-1.5, 0.0, 1.5], "pressure_GPa": [2.08, 0.0, -2.21], "band_gap_eV": [6.716, 6.587, 6.467], "charge_+2": {"change_in_formation_energy_meV": [33, 0, -63], "the_same_at_the_conduction_band_meV": [290, 0, -304], "mean_distance_from_an_empty_site_of_O_to_its_neighbours_Å": [2.189, 2.211, 2.234]}, "charge_0": {"change_in_formation_energy_meV": [-122, 0, 122], "mean_distance_from_an_empty_site_of_O_to_its_neighbours_Å": [1.37, 1.376, 1.386]}, "charge_-1": {"change_in_formation_energy_meV": [-70, 0, 77], "mean_distance_from_an_empty_site_of_O_to_its_neighbours_Å": [1.253, 1.255, 1.282]}, "(+2/0)_above_the_valence_band_eV": [1.26, 1.337, 1.429], "(0/-1)_above_the_valence_band_eV": [5.776, 5.724, 5.679]}, "biaxial_strain_on_(0 0 1)": {"strain_%": [-2.0, -1.0, 0.0, 1.0, 2.0], "stress_GPa": [-6.86, -3.59, 0.0, 3.87, 7.85], "volume_change_per_unit_strain": 1.71, "band_gap_eV": [6.892, 6.735, 6.587, 6.447, 6.306], "rise_of_the_valence_top_beyond_its_mean_slope_meV": [-27, -7, 0, -6, -22], "charge_+2": {"change_in_formation_energy_meV": [-89, -4, 0, -79, -226], "the_same_at_the_conduction_band_meV": [520, 291, 0, -360, -789], "mean_distance_from_an_empty_site_of_O_to_its_neighbours_Å": [2.121, 2.164, 2.211, 2.261, 2.308]}, "charge_0": {"change_in_formation_energy_meV": [-453, -229, 0, 216, 403], "mean_distance_from_an_empty_site_of_O_to_its_neighbours_Å": [1.358, 1.361, 1.376, 1.401, 1.435]}, "charge_-1": {"change_in_formation_energy_meV": [-288, -164, 0, 142, 122], "mean_distance_from_an_empty_site_of_O_to_its_neighbours_Å": [1.257, 1.25, 1.255, 1.335, 1.509]}, "(+2/0)_above_the_valence_band_eV": [1.155, 1.224, 1.337, 1.485, 1.651], "(0/-1)_above_the_valence_band_eV": [5.889, 5.789, 5.724, 5.649, 5.443]}, "uniaxial_stress_along_[1 0 0]": {"strain_%": [-1.0, 0.0, 1.0], "stress_GPa": [-2.97, 0.0, 3.0], "volume_change_per_unit_strain": 0.53, "band_gap_eV": [6.659, 6.587, 6.501], "charge_+2": {"change_in_formation_energy_meV": [-69, 0, 48], "the_same_at_the_conduction_band_meV": [74, 0, -125], "mean_distance_from_an_empty_site_of_O_to_its_neighbours_Å": [2.177, 2.211, 2.246]}, "charge_0": {"change_in_formation_energy_meV": [-166, 0, 154], "mean_distance_from_an_empty_site_of_O_to_its_neighbours_Å": [1.36, 1.376, 1.395]}, "charge_-1": {"change_in_formation_energy_meV": [-141, 0, 115], "mean_distance_from_an_empty_site_of_O_to_its_neighbours_Å": [1.243, 1.255, 1.302]}, "(+2/0)_above_the_valence_band_eV": [1.288, 1.337, 1.39], "(0/-1)_above_the_valence_band_eV": [5.749, 5.724, 5.685]}}, "run_times": ["HSE06 relaxation and search for lower states of the perfect supercell, in the DFT code (160 atoms): 24 s on one H200.", "HSE06 relaxation and search for lower states, in the DFT code, 2 runs (159 atoms): 24 to 27 s each on one H200.", "HSE06 relaxations and searches for lower states under strain of the perfect supercell, in the DFT code, 3 runs (160 atoms): 44 to 80 s each on one H200.", "HSE06 relaxations and searches for lower states under strain, in the DFT code, 2 runs (159 atoms): 139 to 150 s each on one H200.", "HSE06 relaxation and search for lower states, in the DFT code (159 atoms): 36 s on one H100.", "HSE06 relaxations and searches for lower states under strain, in the DFT code (159 atoms): 186 s on one H100.", "DD-r²SCAN relaxation and search for lower states of the perfect supercell, in the DFT code (160 atoms): 47 s on one H200.", "DD-r²SCAN relaxation and search for lower states, in the DFT code (159 atoms): 37 s on one H100.", "DD-r²SCAN relaxation and search for lower states, in the DFT code, 2 runs (159 atoms): 42 to 48 s each on one H200.", "r²SCAN relaxation and search for lower states of the perfect supercell, in the DFT code (160 atoms): 101 s on 8 vCPUs (AMD EPYC).", "r²SCAN relaxation and search for lower states, in the DFT code, 3 runs (159 atoms): 105 to 261 s each on 8 vCPUs (AMD EPYC)."]}